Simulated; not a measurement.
{"material": "P6₃/mmc AuSn(10-11) on Pm-3m RbCaF₃(100)", "family": "metals on semiconductors and insulators", "design": {"substrate": "RbCaF3", "film": "AuSn", "fit": 1}, "method": "One abrupt interface between two stoichiometric slabs in vacuum, at 0 K, with the film strained to the substrate. Indices are on the axes of each space group's standard setting. Each crystal was relaxed beforehand in r²SCAN+rVV10 in VASP. The learned potential PET-MAD ranked its faces and endings, and with D3 chose the arrangement, and but for magnetic metals and some other magnets set the film's thinning and inner displacements and each slab's far face, which DFT holds as they are. r²SCAN+rVV10 in our DFT code (PAW, 480 eV, dipole correction) relaxed up to 6 Å on each side of the interface, and the same atoms of each slab alone, for up to three pairs of endings. The values are those of the pair with the highest work of separation less the cost of its two cuts, which is the potential's less what the bare slabs gain in DFT. Band edges are those of the unstrained bulk crystals in HSE06, plus any spin–orbit shift from r²SCAN in VASP, lined up by the atoms' potentials in each slab's middle, and followed to the interface along any field there.", "check_against_measurements": {"summary": "The barriers were compared with published measurements on 249 pairs, whatever face was measured and with a pair's two barriers related by its measured gap, and were 0.45 eV off for electrons and 0.53 for holes (root mean square), with the largest misses on wide gaps. Their differences between two substrates under one metal beat predicting none, though for electrons only narrowly without the gaps of over 5 eV, but those between two metals on one substrate didn't: they were 0.44 eV off against 0.38, though 70% of those measured at 0.2 eV or more had the right sign. The works were compared with those of 62 pairs, mostly from liquid drops on ceramics or glass and then raised by 28% (the median by which the solid metals' calculated surface energies exceed their liquids' measured surface tensions), and were 0.76 J/m² too high on average, most of all on nitrides, SiC and diamond, and their differences were worse than predicting none (1.04 against 0.54 J/m²). The dipole is unchecked. Where two metals' barriers were calculated to differ by 0.65 eV or more, the measured difference was typically a third of that, so a ranking of metals is the calculation's, and may not hold in real contacts. The 25 electron barriers that were calculated at 0.6 eV or less, with 1.5 eV or more for holes, were 0.5 eV too low on average. About a fifth of the library was added after this comparison: most of its magnets, ordered alloys and semimetals, every crystal of over 24 atoms, and those with Pr, Nd or a noble gas. Eleven electron barriers with those metals, seven of them Cr's, were then 0.77 eV off, or 0.43 without Cr on BN, which was 2.2 eV too low. Three more were stopped unfinished.", "properties": {"electron barrier": {"bar": "missed, with an error in a change of substrate of 0.63 eV, against a bar of 0.40 and 1.31 for predicting no change", "least_change_taken_as_resolved": "0.65 eV"}, "hole barrier": {"bar": "missed, with an error in a change of substrate of 0.80 eV, against a bar of 0.40 and 1.71 for predicting no change", "least_change_taken_as_resolved": "0.8 eV"}}, "failed": {"a barrier's change between two metals on one substrate": "an error of 0.44 eV, against a bar of 0.40 and 0.38 for predicting no change", "work of separation": "an error in a change of 1.04 J/m², against a bar of 0.45 and 0.54 for predicting no change"}}, "known_limit": "Against measurements of liquid metals on crystals with a gap, this method's works of separation did worse than predicting no change. They are those of ideal, clean faces, and can be many times the measured ones, above all on diamond, SiC and nitrides.", "warnings": ["Nothing tests how far the two crystals would react in time, or whether this interface could be grown. Other faces, endings or oxygen contents can give very different values."], "substrate": {"formula": "RbCaF3", "space_group": "Pm-3m", "lattice_lengths_A": [4.438, 4.438, 4.438], "face": "(100)", "cells_in_the_ending": 1, "outer_planes_before_relaxing": "CaF₂, RbF at 2.2 Å", "on_the_relaxed_bare_face": "each element's outermost atom lies at a depth of 0.0 Å for F, 0.0 Å for Ca and 2.1 Å for Rb", "hse06_gap_eV": 8.72, "r2scan_rvv10_gap_without_spin_orbit_coupling_eV": 7.38, "spin_orbit_coupling_included": true, "bare_ionisation_energy_eV": 8.12, "bare_electron_affinity_eV": -0.59}, "film": {"formula": "AuSn", "space_group": "P6_3/mmc", "lattice_lengths_A": [4.334, 4.334, 5.586], "face": "(10-11)", "cells_in_the_ending": 1, "outer_planes_before_relaxing": "Au, AuSn at 1.4 Å, Sn at 1.8 Å", "on_the_relaxed_bare_face": "each element's outermost atom lies at a depth of 0.0 Å for Au and 0.7 Å for Sn", "note": "The lattice lengths are the unstrained crystal's, and the bare levels the strained film's.", "bare_work_function_eV": 4.63}, "fit": "2 cells of AuSn(10-11) on 3 of RbCaF₃(100), with [1-210] along [010], in 59.1 Å² and 107 atoms; the film is strained by +2.4% and −1.1% in the plane and −0.7% along its normal", "values": {"electron_barrier_eV": 3.91, "hole_barrier_eV": 4.81, "work_of_separation_J_per_m2": 0.45, "shortest_distance_across_A": 2.35, "interface_dipole_eV": 1.31}, "standard_errors": {"work_of_separation_J_per_m2": 0.05, "electron_barrier_eV": 0.18, "hole_barrier_eV": 0.18, "interface_dipole_eV": 0.06, "shortest_distance_across_A": 0.06}, "definitions": {"electron_barrier_eV": "The substrate's conduction edge less the Fermi level.", "hole_barrier_eV": "The Fermi level less the substrate's valence edge.", "work_of_separation_J_per_m2": "The energy to part the interface into two relaxed slabs, with the film still strained.", "shortest_distance_across_A": "The shortest distance between an atom of the substrate and one of the film.", "interface_dipole_eV": "How far joining raises the film's levels against the substrate's, from where a common vacuum level puts them.", "standard_errors": "Rough allowances for tied endings, a field in a slab, charge in r²SCAN's bands or a semimetal's gap on the k-mesh. They aren't statistical, and leave out the method's own error."}, "search": ["the learned potential PET-MAD, with D3's dispersion, relaxed 32 placings of 4 pairs of endings, and has a work of separation of 0.50 J/m² for this one", "RbCaF₃ ends, before relaxing and in one cell of its face, in CaF₂, RbF at 2.2 Å", "AuSn ends, before relaxing and in one cell of its face, in Au, AuSn at 1.4 Å, Sn at 1.8 Å"], "other_endings": ["in the same DFT with RbCaF₃ ending in RbF, CaF₂ at 2.2 Å, which ranks 0.03 J/m² behind: electron barrier 3.16 eV, hole barrier 5.56 eV, dipole +1.68 eV and work of separation 0.42 J/m², with a bare ionisation energy of 8.51 eV for RbCaF₃ and Sn–F nearest across (its joined cell's furthest atom, of Sn, moved 1.16 Å)", "in the same DFT with AuSn ending in AuSn, Sn at 0.5 Å, Au at 1.8 Å, which ranks 0.09 J/m² behind: electron barrier 3.54 eV, hole barrier 5.17 eV, dipole +1.44 eV and work of separation 0.36 J/m², with a bare work function of 4.39 eV for AuSn and Sn–F nearest across (its joined cell's furthest atom, of F, moved 0.75 Å)", "another pair of endings ties with the first, in this ranking or in the potential's alone, so its values could have come first"], "bonding": "shortest distance across 2.35 Å (Sn–F, the film's atom first); contacts within 1.17 times their covalent radii and 0.7 Å of both atoms' shortest: Au–Ca 6.8 per nm² at 3.26–3.46 Å, Sn–Ca 1.7 per nm² at 3.58 Å", "structure": {"cell_A": [[4.438, 0.0, 0.0], [0.0, 13.313, 0.0], [0.0, 0.0, 46.08]], "symbols": "Rb F Ca F F Rb F Ca F F Rb F Ca F F Rb F Ca F F Rb F Ca F F Rb F Ca F F Rb F Ca F F Rb F Ca F F Rb F Ca F F Rb F Ca F F Rb F Ca F F Rb F Ca F F Rb F Ca F F Rb F Ca F F Rb F Ca F F Sn Au Sn Au Sn Au Sn Au Sn Au Sn Au Sn Au Sn Au Sn Au Sn Au Sn Au Sn Au Sn Au Sn Au Sn Au Sn Au", "substrate_atoms": 75, "positions_from_the_learned_potential_A": [[4.44, 13.31, 6.8], [2.22, 2.22, 6.59], [2.21, 2.22, 8.79], [4.43, 2.21, 8.82], [2.21, 13.31, 8.83], [4.43, 13.31, 11.05], [2.22, 2.22, 11.02], [2.22, 2.22, 13.24], [0.0, 2.22, 13.24], [2.22, 0.0, 13.24], [0.0, 0.0, 15.46], [2.22, 2.22, 15.46], [2.22, 2.22, 17.67], [0.0, 2.22, 17.67], [2.22, 0.0, 17.67], [0.0, 0.0, 19.89], [2.22, 2.22, 19.89], [2.22, 2.22, 22.11], [0.0, 2.22, 22.11], [2.22, 0.0, 22.11], [0.0, 0.01, 24.34], [2.23, 2.19, 24.32], [2.22, 2.26, 26.48], [0.0, 2.2, 26.39], [2.21, 13.31, 26.47], [4.44, 4.44, 6.8], [2.22, 6.66, 6.59], [2.21, 6.65, 8.79], [4.43, 6.65, 8.82], [2.21, 4.44, 8.83], [4.43, 4.43, 11.05], [2.22, 6.66, 11.02], [2.22, 6.66, 13.24], [0.0, 6.66, 13.24], [2.22, 4.44, 13.24], [0.0, 4.44, 15.46], [2.22, 6.66, 15.46], [2.22, 6.66, 17.67], [0.0, 6.66, 17.67], [2.22, 4.44, 17.67], [0.0, 4.44, 19.89], [2.22, 6.66, 19.89], [2.22, 6.66, 22.11], [0.0, 6.66, 22.11], [2.22, 4.44, 22.11], [4.43, 4.43, 24.33], [2.23, 6.66, 24.33], [2.22, 6.65, 26.5], [0.01, 6.65, 26.39], [2.22, 4.45, 26.44], [4.44, 8.87, 6.8], [2.22, 11.1, 6.59], [2.21, 11.09, 8.79], [4.43, 11.09, 8.82], [2.21, 8.88, 8.83], [4.43, 8.87, 11.05], [2.22, 11.1, 11.02], [2.22, 11.09, 13.24], [0.0, 11.09, 13.24], [2.22, 8.88, 13.24], [0.0, 8.88, 15.46], [2.22, 11.09, 15.46], [2.22, 11.09, 17.67], [0.0, 11.09, 17.67], [2.22, 8.88, 17.67], [0.0, 8.88, 19.89], [2.22, 11.09, 19.89], [2.22, 11.09, 22.11], [0.0, 11.09, 22.11], [2.22, 8.88, 22.11], [4.43, 8.88, 24.35], [2.22, 11.12, 24.37], [2.22, 11.06, 26.56], [0.0, 11.04, 26.6], [2.22, 8.86, 26.43], [2.22, 5.23, 39.49], [0.0, 3.37, 39.2], [2.22, 1.8, 39.16], [4.43, 5.97, 37.83], [4.44, 3.5, 36.4], [2.22, 1.69, 36.25], [4.43, 13.19, 36.09], [2.22, 4.05, 34.69], [2.22, 1.53, 33.38], [2.22, 6.41, 33.17], [4.44, 4.63, 33.01], [0.0, 2.1, 31.73], [2.23, 6.14, 30.37], [0.01, 4.37, 30.12], [2.22, 2.67, 29.99], [0.01, 6.87, 28.97], [4.43, 11.89, 39.49], [2.22, 10.03, 39.2], [4.44, 8.46, 39.16], [2.21, 12.63, 37.83], [2.22, 10.16, 36.4], [4.43, 8.35, 36.25], [2.22, 6.53, 36.09], [4.44, 10.71, 34.69], [0.0, 8.22, 33.33], [0.0, 13.02, 33.17], [2.22, 11.24, 32.94], [2.22, 8.76, 31.62], [0.01, 12.81, 30.36], [2.22, 11.0, 29.98], [0.0, 9.39, 29.7], [2.22, 0.24, 28.95]], "relaxed_positions_A": [[4.44, 13.31, 6.8], [2.22, 2.22, 6.59], [2.21, 2.22, 8.79], [4.43, 2.21, 8.82], [2.21, 13.31, 8.83], [4.43, 13.31, 11.05], [2.22, 2.22, 11.02], [2.22, 2.22, 13.24], [0.0, 2.22, 13.24], [2.22, 0.0, 13.24], [0.0, 0.0, 15.46], [2.22, 2.22, 15.46], [2.22, 2.22, 17.67], [0.0, 2.22, 17.67], [2.22, 0.0, 17.67], [0.0, 0.0, 19.89], [2.22, 2.22, 19.89], [2.22, 2.22, 22.11], [0.0, 2.22, 22.11], [2.22, 0.0, 22.11], [0.0, 0.12, 24.27], [2.22, 2.19, 24.31], [2.22, 2.24, 26.49], [0.0, 2.19, 26.33], [2.22, 13.28, 26.35], [4.44, 4.44, 6.8], [2.22, 6.66, 6.59], [2.21, 6.65, 8.79], [4.43, 6.65, 8.82], [2.21, 4.44, 8.83], [4.43, 4.43, 11.05], [2.22, 6.66, 11.02], [2.22, 6.66, 13.24], [0.0, 6.66, 13.24], [2.22, 4.44, 13.24], [0.0, 4.44, 15.46], [2.22, 6.66, 15.46], [2.22, 6.66, 17.67], [0.0, 6.66, 17.67], [2.22, 4.44, 17.67], [0.0, 4.44, 19.89], [2.22, 6.66, 19.89], [2.22, 6.66, 22.11], [0.0, 6.66, 22.11], [2.22, 4.44, 22.11], [4.44, 4.44, 24.37], [2.22, 6.7, 24.32], [2.22, 6.65, 26.51], [0.0, 6.66, 26.31], [2.22, 4.45, 26.4], [4.44, 8.87, 6.8], [2.22, 11.1, 6.59], [2.21, 11.09, 8.79], [4.43, 11.09, 8.82], [2.21, 8.88, 8.83], [4.43, 8.87, 11.05], [2.22, 11.1, 11.02], [2.22, 11.09, 13.24], [0.0, 11.09, 13.24], [2.22, 8.88, 13.24], [0.0, 8.88, 15.46], [2.22, 11.09, 15.46], [2.22, 11.09, 17.67], [0.0, 11.09, 17.67], [2.22, 8.88, 17.67], [0.0, 8.88, 19.89], [2.22, 11.09, 19.89], [2.22, 11.09, 22.11], [0.0, 11.09, 22.11], [2.22, 8.88, 22.11], [4.44, 8.78, 24.31], [2.22, 11.09, 24.37], [2.22, 11.09, 26.54], [0.0, 10.76, 26.9], [2.22, 8.89, 26.43], [2.22, 5.17, 39.42], [0.01, 3.31, 39.13], [2.22, 1.74, 39.09], [4.44, 5.91, 37.76], [4.44, 3.44, 36.33], [2.22, 1.63, 36.18], [4.44, 13.12, 36.02], [2.22, 3.99, 34.62], [2.22, 1.47, 33.28], [2.22, 6.39, 33.14], [4.44, 4.59, 33.03], [0.0, 2.09, 31.69], [2.22, 6.12, 30.33], [0.0, 4.44, 30.14], [2.22, 2.76, 30.03], [0.0, 7.06, 29.14], [4.44, 11.83, 39.42], [2.23, 9.97, 39.13], [4.44, 8.4, 39.09], [2.22, 12.56, 37.76], [2.22, 10.09, 36.33], [4.44, 8.29, 36.18], [2.22, 6.47, 36.02], [4.44, 10.65, 34.62], [0.0, 8.2, 33.22], [0.0, 12.97, 33.11], [2.22, 11.19, 32.79], [2.22, 8.71, 31.55], [0.0, 12.64, 30.34], [2.22, 10.92, 29.86], [0.0, 9.66, 28.98], [2.22, 0.31, 29.11]], "largest_force_eV_per_A": 0.02}, "run_times": ["structure search with the learned potential PET-MAD and D3 (107 atoms): 188 s on 16 vCPUs (AMD EPYC).", "r²SCAN+rVV10 potentials and edges of a bulk crystal in our DFT code (5 atoms): 3 s on 16 vCPUs (AMD EPYC).", "HSE06 band edges of a bulk crystal in our DFT code (5 atoms): 7 s on 16 vCPUs (Intel Xeon).", "r²SCAN+rVV10 relaxation of a slab in our DFT code, 7 runs (32 to 107 atoms): 34 to 1,006 s each on 16 vCPUs (AMD EPYC, Intel Xeon).", "r²SCAN+rVV10 single point of a slab in our DFT code, 3 runs (107 atoms): 188 to 263 s each on 60 vCPUs (AMD EPYC, Intel Xeon).", "r²SCAN+rVV10 single point of a slab in our DFT code, 4 runs (32 to 75 atoms): 33 to 171 s each on 16 vCPUs (AMD EPYC, Intel Xeon)."]}